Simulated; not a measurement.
{"material": "P6₃/mmc BaAgP(0001) on P-3m1 Bi₄GeTe₇(0001)", "family": "junctions of semiconductors and insulators", "design": {"substrate": "Bi4GeTe7", "film": "BaAgP", "fit": 1}, "method": "Our DFT code. r²SCAN+rVV10 with PAW at 480 eV and a dipole correction, on two stoichiometric slabs that meet at one interface, in vacuum. A metal's slab is about 12 Å thick, and another's about 18 to 22 Å, or less in the densest crystals. The learned potential PET-MAD, with D3, thins the strained film, relaxes each slab's far face, and searches the placings of a few stored endings. It moves a magnetic metal, and some other magnets, only as a whole, and those thin as a usual metal does. For up to three pairs of endings, DFT then relaxes up to 6 Å on each side of the interface, with the rest of the film rigid, and the same atoms of each slab alone. The values are those of the pair with the highest work of separation less the cost of its two cuts, which is the potential's less what the bare slabs gain in DFT. Band edges are the unstrained bulk crystals' in HSE06, plus spin–orbit shifts from r²SCAN in VASP where an element is as heavy as Cu (in a magnet, only with Se, Br, Te or I). They are lined up by the atoms' potentials in each slab's middle, and followed to the interface along any field there. Where a metal's carriers enter r²SCAN's own bands, they are read just behind the relaxed atoms. The crystals were relaxed once beforehand in VASP's r²SCAN+rVV10, and PET-MAD ranked their faces.", "check_against_measurements": {"summary": "The valence offsets were compared with published measurements on 103 pairs, whatever face was measured, and the conduction offsets on 40, many of them derived from measured gaps. They were 0.91 and 0.93 eV off (root mean square). Half of the valence offsets were within 0.38 eV, but 19 missed by over 1 eV, and the worst by 3.9 eV. Sorted afterwards, those with a face that is said to be made neutral by a partly filled plane, or with a warning of a field, did no better than predicting no change, and those with a gap of over 6 eV were about 1.2 eV off. The work and the dipole are unchecked. About a fifth of the library was added after this comparison: most of its magnets, ordered alloys and semimetals, every crystal of over 24 atoms, and those with Pr, Nd or a noble gas.", "properties": {"valence offset": {"bar": "missed, with a mean error in a change of 0.92 eV, against a bar of 0.35 and 1.76 for predicting no change", "least_change_taken_as_resolved": "0.95 eV"}, "conduction offset": {"bar": "missed, with a mean error in a change of 0.70 eV, against a bar of 0.35 and 1.42 for predicting no change", "least_change_taken_as_resolved": "0.95 eV"}}}, "no_result": "The band edges of bulk Bi₄GeTe₇ couldn't be calculated, so no DFT was run on the interface. The electrons did not reach self-consistency.", "run_times": ["structure search with the learned potential PET-MAD and D3 (54 atoms): 89 s on 16 vCPUs (AMD EPYC).", "r²SCAN+rVV10 potentials and edges of a bulk crystal in our DFT code, 2 runs (6 to 12 atoms): 7 to 8 s each on 16 vCPUs (AMD EPYC).", "HSE06 band edges of a bulk crystal in our DFT code, 2 runs (6 to 12 atoms): 8 to 29 s each on 16 vCPUs (AMD EPYC)."]}